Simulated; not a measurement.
{"formula": "Y2AuO4", "space_group": "I4/mmm", "property": "lattice thermal conductivity", "of": {"temperature_K": 300}, "method": {"name": "harmonic phonons by finite displacements in r²SCAN", "program": "Our DFT code for the forces and phonopy 4.13 for the interpolation, with our own scripts for the force constants and sums", "known_error": "In our tests of r²SCAN, 11 of 136 crystals with a measured structure had an imaginary mode, and in 7 crystals whose lowest mode was at 20i to 73i cm⁻¹, VASP's lay within 9 cm⁻¹ of it."}, "notes": ["The electrons are smeared by 0.15 eV, which weakens any anomaly that comes from the Fermi surface.", "In a metal an imaginary mode can depend on the functional: in our test on a compound without moments, one of about 70i cm⁻¹ in r²SCAN was a real 75 in PBEsol.", "The k-points can move a metal's low modes far: in our tests a denser mesh raised one by half in one metal, and made a large imaginary one real in another.", "Wavevectors q are in the reciprocal axes of the conventional cell.", "The values leave out spin–orbit coupling."], "caution": "Some of these results are doubtful; see the notes after them.", "values": {"conductivity_W_per_m_K": null}, "structure": {"cell": {"a": 4.054, "c": 11.536}, "sites": [["Y", "4e", 0, 0, 0.3428], ["Au", "2a", 0, 0, 0], ["O", "4c", 0, 0.5, 0], ["O", "4d", 0, 0.5, 0.25]], "relaxed_in": "r²SCAN", "starting_structure": "a guess, made by putting other elements into a known structure and scaling its cell"}, "ground_state": {"method": "r²SCAN", "program": "our DFT code", "energy_above_hull_meV_per_atom": 234, "magnetic_order": "none"}, "notes_on_the_results": {"notes": ["No conductivity was calculated, since the Boltzmann equation needs every phonon to be real.", "The imaginary modes weren't calculated again with more k-points, although too few can make one where the bands are steep.", "There are imaginary modes at 4 of the 4 wavevectors that were calculated. The lowest calculated mode is 286i cm⁻¹ at q = (1/2, 1/2, 0). It has 100% of its kinetic energy on O, and moves the atoms mostly perpendicular to c. O moves furthest. So the crystal, as calculated, would distort at 0 K."]}, "run_times": {"this_property": ["Our DFT code, r²SCAN single point (7 atoms, 1,152 k-points): 13 s on 4 vCPUs (AMD EPYC).", "Our DFT code, r²SCAN single point, 23 runs: from 13 s (7 atoms, 1,152 k-points) to 51 s (14 atoms, 576 k-points) on 16 vCPUs (AMD EPYC), summing to 12 min.", "phonopy, phonon spectrum and thermal properties from given force constants (7 atoms): 2 s on 4 vCPUs (AMD EPYC).", "phonopy, phonon density of states from given force constants (7 atoms): 2 s on 4 vCPUs (AMD EPYC).", "Together these used 3.2 vCPU-hours."]}}